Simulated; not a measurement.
{"formula": "Fr2TlCuF6", "space_group": "Fm-3m", "property": "magnetic ground state among collinear orders", "method": {"name": "r²SCAN", "program": "dft", "known_error": "On insulators without a U in our tests, it told rightly whether a magnet has a net moment or is an antiferromagnet in 124 of 135, missed measured ordered moments by 0.4 μB on average, and gave an order to 9 of 22 that really have none."}, "notes": ["The moments are spins alone, and a site's is that within a sphere whose radius is about 0.4 of its atom's shortest bond.", "The values with spin–orbit coupling rest on a further run, with no atom moved and the spins started along c. All the others leave it out.", "Nearly all the compounds of Fr from which the hull is built are copies of like elements' compounds, so a missing competing phase is likelier than usual."], "caution": "Some of these results are doubtful; see the notes after them.", "values": {"magnetic_order": "antiferromagnetic", "kind_of_order_is_decided_in_this_method": true, "net_moment_μB_per_formula_unit": 0.0, "site_moments_μB": {"Cu": [1.14, -1.14], "F": [0.11, -0.11]}, "with_spin_orbit": {"sizes_of_spin_moments_μB": {"Cu": 1.14}}, "without_it_on_the_same_k_points": {"sizes_of_spin_moments_μB": {"Cu": 1.14}}, "list_of_orders": [{"order": "the ground state's order (spins opposed in half of the Cu–Cu pairs at 6.48 Å)", "energy_meV_per_magnetic_atom": -37}, {"order": "spins opposed in 2/3 of the Cu–Cu pairs at 6.48 Å", "energy_meV_per_magnetic_atom": -23}, {"order": "parallel spins", "energy_meV_per_magnetic_atom": 0}, {"order": "no moments", "energy_meV_per_magnetic_atom": 763}]}, "structure": {"cell": {"a": 9.133}, "sites": [["Fr", "8c", 0.25, 0.25, 0.25], ["Tl", "4a", 0, 0, 0], ["Cu", "4b", 0.5, 0.5, 0.5], ["F", "24e", 0.2898, 0, 0]], "relaxed_in": "r²SCAN", "starting_structure": "a guess, made by putting other elements into another crystal's structure, with its cell estimated from like compounds, by learned potentials and a fit to DFT's volumes"}, "ground_state": {"method": "r²SCAN", "program": "dft", "energy_above_hull_meV_per_atom": 27}, "notes_on_the_results": {"notes": ["By their coarse meshes of k-points, the list's energies can be several meV off.", "Spins are opposed in half of the Cu–Cu pairs at 6.46 Å and in all at 9.13 Å. The spins form alternating (111) layers, 5.3 Å apart. With its spins parallel, the net moment is 2.00 μB per formula unit, which counts the spin outside the spheres too.", "This is the lowest state found from four collinear starts. The list's distances and energies, per Cu, are from rougher runs with fewer k-points, on the structure relaxed from parallel spins. With the two compared states relaxed and with the full k-points, this state lies 39 meV per Cu below parallel spins. In the list, the state at +763 is a metal.", "Without a U, the gap in r²SCAN of a compound with moments on an open d shell can be several times too narrow."]}}